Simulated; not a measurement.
{"formula": "BaNiCuAl5", "space_group": "Imm2", "property": "Bader charges", "method": {"name": "r²SCAN, with Bader's analysis of the density", "program": "our DFT code", "known_error": "In our tests on over 100 crystals, our DFT code's and VASP's mean charges of an element differed by 0.01 e in the median, and by about 0.3 e at most, in perchlorates, where our DFT code's match a calculation with all the electrons."}, "notes": ["Sites are numbered by element in the order of the structure's list, and are given only where an element's atoms differ by 0.05 e or more.", "A Bader charge is not an oxidation state: in a salt it's usually smaller, and in an alloy it also counts how the atoms share the space.", "Our own script averages the atoms' charges, and gives any maximum of the density on a bond between two like atoms of a non-metal or metalloid to those atoms.", "Electrons between the atoms, as in an electride, count as an atom's unless the density has a maximum there."], "structure": {"cell": {"a": 4.083, "b": 7.182, "c": 10.088}, "sites": [["Ba", "2a", 0, 0, 0], ["Ni", "2b", 0, 0.5, 0.2269], ["Cu", "2b", 0, 0.5, 0.7666], ["Al", "2b", 0, 0.5, 1.0008], ["Al", "4d", 0, 0.1905, 0.3352], ["Al", "4d", 0, 0.1815, 0.6648]], "relaxed_in": "r²SCAN", "starting_structure": "a guess, made by putting other elements into a known structure and scaling its cell"}, "values": {"mean_charges_e": {"Ba": 1.13, "Ni": -3.3, "Cu": -2.73, "Al": 0.98}, "charges_of_unlike_sites_e": {"Al1": 1.14, "Al2": 0.86, "Al3": 1.02}, "mean_basin_volumes_Å3": {"Ba": 25.3, "Ni": 28.8, "Cu": 27.1, "Al": 13.3}}, "ground_state": {"method": "r²SCAN", "program": "our DFT code", "energy_above_hull_meV_per_atom": 21, "magnetic_order": "none"}, "run_times": {"this_property": ["Our DFT code, r²SCAN single point with Bader charges (8 atoms, 576 k-points): 38 s on 4 vCPUs (AMD EPYC)."]}}